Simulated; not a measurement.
{"series": "The 180° wall on (11-20), the armchair inversion boundary, in AlN alloyed with La, in arrangement 1", "what_changes": "the share of its Al that is replaced", "about": "These values are gathered from the members' own records, and the series may have further members that aren't given here. A pair of members is compared in the methods that have both. The methods disagree on it if two put it in opposite orders, each by more than any stated margin, and it's otherwise too close to tell if one is within that margin. Signs are counted likewise. A percentage is null where the mean size is within the margin. Agreement between methods doesn't show that they're right.", "quantities": [{"quantity": "the wall's energy, in mJ/m²", "methods_and_checks": ["Plane-wave PAW DFT at 0 K in the DFT code. The structures are r²SCAN+rVV10's, and the other methods are single points on those, scaled to their own lattices. No directly measured wall energy was found to check these against."], "members": [{"member": "4.2%", "r²SCAN+rVV10": 270.0, "r²SCAN": 255.0, "PBEsol": 264.0, "LDA": 279.0, "HSE06": 258.0}, {"member": "8.3%", "r²SCAN+rVV10": 233.0, "r²SCAN": 219.0, "PBEsol": 226.0, "LDA": 239.0, "HSE06": 220.0}, {"member": "12.5%", "r²SCAN+rVV10": 268.0, "r²SCAN": 254.0, "PBEsol": 252.0, "LDA": 268.0, "HSE06": 252.0}], "agreement": {"margin": 10.0, "all methods": {"on_each_member's_sign": {"agree": 3, "disagree": 0}, "on_each_pair's_order": {"agree": 2, "disagree": 0, "too_close_to_tell": 1}}, "r²SCAN against r²SCAN+rVV10": {"on_each_member's_sign": {"agree": 3, "disagree": 0}, "on_each_pair's_order": {"agree": 2, "disagree": 0, "too_close_to_tell": 1}, "mean_difference": -14.3, "mean_absolute_difference_as_percent_of_the_mean_size": 5.6, "mean_absolute_difference_in_changes_between_members_as_percent_of_their_mean_size": 2.7}, "PBEsol against r²SCAN+rVV10": {"on_each_member's_sign": {"agree": 3, "disagree": 0}, "on_each_pair's_order": {"agree": 2, "disagree": 0, "too_close_to_tell": 1}, "mean_difference": -9.67, "mean_absolute_difference_as_percent_of_the_mean_size": 3.8, "mean_absolute_difference_in_changes_between_members_as_percent_of_their_mean_size": 27.0}, "LDA against r²SCAN+rVV10": {"on_each_member's_sign": {"agree": 3, "disagree": 0}, "on_each_pair's_order": {"agree": 2, "disagree": 0, "too_close_to_tell": 1}, "mean_difference": 5.0, "mean_absolute_difference_as_percent_of_the_mean_size": 1.9, "mean_absolute_difference_in_changes_between_members_as_percent_of_their_mean_size": 24.3}, "HSE06 against r²SCAN+rVV10": {"on_each_member's_sign": {"agree": 3, "disagree": 0}, "on_each_pair's_order": {"agree": 2, "disagree": 0, "too_close_to_tell": 1}, "mean_difference": -13.7, "mean_absolute_difference_as_percent_of_the_mean_size": 5.3, "mean_absolute_difference_in_changes_between_members_as_percent_of_their_mean_size": 10.8}}}, {"quantity": "the mean barrier to one step of the wall, in mJ/m²", "methods_and_checks": ["Plane-wave PAW DFT at 0 K in the DFT code. The structures are r²SCAN+rVV10's, and the other methods are single points on those, scaled to their own lattices. These barriers are for a periodic cell, and none has been checked against a measurement. In AlN eight defects' effects on one changed by 100% of their mean size, on average, in a cell of twice the area. The wall was held flat, so that all the rows of atoms in one plane reverse together. A wall that moves row by row meets lower barriers."], "members": [{"member": "4.2%", "r²SCAN+rVV10": 285.0, "r²SCAN": 284.0, "PBEsol": 261.0, "LDA": 275.0, "HSE06": 282.0}, {"member": "8.3%", "r²SCAN+rVV10": 276.0, "r²SCAN": 275.0, "PBEsol": 252.0, "LDA": 266.0, "HSE06": 272.0}, {"member": "12.5%", "r²SCAN+rVV10": 258.0, "r²SCAN": 258.0, "PBEsol": 235.0, "LDA": 248.0, "HSE06": 255.0}], "agreement": {"margin": 10.0, "all methods": {"on_each_member's_sign": {"agree": 3, "disagree": 0}, "on_each_pair's_order": {"agree": 2, "disagree": 0, "too_close_to_tell": 1}}, "r²SCAN against r²SCAN+rVV10": {"on_each_member's_sign": {"agree": 3, "disagree": 0}, "on_each_pair's_order": {"agree": 2, "disagree": 0, "too_close_to_tell": 1}, "mean_difference": -0.667, "mean_absolute_difference_as_percent_of_the_mean_size": 0.2, "mean_absolute_difference_in_changes_between_members_as_percent_of_their_mean_size": 3.7}, "PBEsol against r²SCAN+rVV10": {"on_each_member's_sign": {"agree": 3, "disagree": 0}, "on_each_pair's_order": {"agree": 2, "disagree": 0, "too_close_to_tell": 1}, "mean_difference": -23.7, "mean_absolute_difference_as_percent_of_the_mean_size": 8.7, "mean_absolute_difference_in_changes_between_members_as_percent_of_their_mean_size": 3.7}, "LDA against r²SCAN+rVV10": {"on_each_member's_sign": {"agree": 3, "disagree": 0}, "on_each_pair's_order": {"agree": 2, "disagree": 0, "too_close_to_tell": 1}, "mean_difference": -10.0, "mean_absolute_difference_as_percent_of_the_mean_size": 3.7, "mean_absolute_difference_in_changes_between_members_as_percent_of_their_mean_size": 0.0}, "HSE06 against r²SCAN+rVV10": {"on_each_member's_sign": {"agree": 3, "disagree": 0}, "on_each_pair's_order": {"agree": 2, "disagree": 0, "too_close_to_tell": 1}, "mean_difference": -3.33, "mean_absolute_difference_as_percent_of_the_mean_size": 1.2, "mean_absolute_difference_in_changes_between_members_as_percent_of_their_mean_size": 3.7}}}]}